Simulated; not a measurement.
{"film": "amorphous Ga₂O₃", "defect": "one added F", "method": "Plane-wave PAW DFT in our DFT code, at the one k-point (¼, ¼, ¼) and at the film's own fixed lattice. r²SCAN found the structures, with the middle of a smooth cutoff at 330 eV in the searches and then at 540 eV. HSE06, DD-PBE0 and HISS are single points at those structures, at 510 eV. DD-PBE0 has 1/ε∞ = 0.307 of exact exchange, by the film's calculated ε∞, and HISS is a double range-separated hybrid. An even number of electrons was relaxed without spin, and then tested for a lower magnetic state in r²SCAN, but not in the hybrids. \"HSE06, relaxed\" is no single point, but has each structure converged again in HSE06. At each charge DFT relaxed starting structures about the site. Where a first round of those gave a form of the wanted sort, with an even number of electrons, a learned potential proposed more. The lowest form of that sort was taken, which needn't be the lowest in the cell. Where hops were searched, it then settled, step by step, into any lower minimum that it reaches with its charge kept, either over less than 0.2 eV or, if that minimum is no hop away, by a way no higher than its lowest hop. The film wasn't annealed about it. Only the ion F⁻ was searched, between the film's atoms or in the place of an O that it pushes out. The first starts lay within about 3.5 Å of the chosen O, and were followed wherever they relaxed to. A hop moves the defect by over 1.5 Å, or changes which anions are bonded to each other. It keeps its charge all the way, and in r²SCAN has a barrier back of at least 0.15 eV. Ways on which the charge leaves for a band weren't aimed at, and don't count. A move of under 2.5 Å counts only if the ion both loses a metal and gains one. Changing places with an O was hardly searched. A hop may only cross the void that it's in, and leaving that can take several times as much, so the lowest doesn't show how mobile it is. A hop's barrier is r²SCAN's highest saddle over the start, with no zero-point energy or correction for images. Where it has several, those within 0.1 eV of that one were tested too, and some lower ones, as where its prefactor is large. Its rate adds the waiting time over any of them that lengthens the wait by a quarter or more in some method. An untested one may still be the slowest. A rate is along that one way, and counts no time in any minimum but the start. A hop's end may fall further. A single hop may be undone, so these aren't the activation energies of diffusion. Rates are from harmonic transition-state theory with quantum modes and no thermal expansion, times Skodje and Truhlar's tunnelling factor for a parabolic barrier. A prefactor is one saddle's rate divided by exp(−barrier/kT), so it includes the zero-point energy, which the barrier leaves out. Every method's rate has r²SCAN's prefactor, in which any other mode within 15 cm⁻¹ of zero counts as 15. A hop is a site's lowest of its sort in r²SCAN, even where the defect would sooner ionise. A site has no value where none of that sort was converged, and may have none where its search suggests a lower one, so those that have one needn't be typical. Nor has it one in a method in which the hop is shallow, with a filled level at its start or a counted saddle over the conduction edge or within 0.3 eV of it. Of a site's hops that end with the same sort of bonds among anions, only the lowest counts, and none does where a lower way was left unjoined. Two sites that lead to one form and hop count once. Each quantity is over the sites that have it in all the methods shown, if there are at least four, and a method that lacks over a fifth of its sites isn't shown. Any groups are by the metals about the defect's anion at the start.", "film's_making": "The film is modelled by 8 cubic, periodic and stoichiometric cells of 180 atoms, with no surface and no hydrogen of their own. A learned potential cooled each from a melt, at 10 K/ps from 1,900 to 700 K, at no pressure. r²SCAN relaxed the cells to zero pressure, though a cube keeps a shear stress of about 1 GPa, and aged them: it put a vacancy (neutral, and +2) or a proton at each O, or a hydride beside each metal atom, relaxed, undid that and relaxed again, and kept any form that was over 0.04 eV lower with no O–O or metal–metal bond. A wider search can still find lower ones. A sputtered or ALD film isn't made so, and its structure may differ.", "known_errors": {"hops": "At 14 sites of seven such defects in two compositions, r²SCAN's search was repeated with about twice the starts and paths. Two, of F and Cl in an O's place, found lower starts and hadn't ended. Of the others' 14 lowest barriers, eight stayed within 0.05 eV, and six fell, by 3 to 23%, so a lower hop is often missed. Converged again in cells four times as large, in r²SCAN at the lower cutoff, 13 barriers moved by 0.06 eV (root mean square; 4% of their mean), and one of them by about 20%. Another, which moves 26 atoms, didn't converge there. At the same structures, 94 r²SCAN barriers, none of them O₂'s, differed in VASP by 0.05 eV (root mean square; 4% of their mean), and the oxide ion's by 9%. Against the RPA at the same structures, 131 barriers of F, Cl, N₂ and the oxide ion differed by 8% in r²SCAN, 4% in HSE06, 5% in DD-PBE0 and 14% in HISS (root mean squares, over their mean of 1.3 eV). These defects' prefactors weren't tested, and nor was the harmonic approximation."}, "lab_check": {"hops": "We know of no measured barrier or rate that is surely this defect's, so these values are unchecked."}, "density_g/cm³": 5.26, "sites": "16 in 8 cells, each an O that was chosen at random, apart from its cell's others", "sites_at_which_a_hop_was_found,_by_charge": {"−1": 16}, "the barrier of the lowest hop found at charge −1 (F moves to another place), in eV": {"sites": 14, "mean": {"r²SCAN": 1.01, "HSE06": 0.98, "DD-PBE0": 0.98, "HISS": 0.97, "HSE06, relaxed": 0.98}, "standard_deviation": {"r²SCAN": 0.45, "HSE06": 0.46, "DD-PBE0": 0.46, "HISS": 0.47, "HSE06, relaxed": 0.46}, "least": {"r²SCAN": 0.46, "HSE06": 0.4, "DD-PBE0": 0.44, "HISS": 0.47, "HSE06, relaxed": 0.4}, "most": {"r²SCAN": 2.07, "HSE06": 2.12, "DD-PBE0": 2.19, "HISS": 2.31, "HSE06, relaxed": 2.13}}, "log10 of the rate per second of the lowest hop found at charge −1 (F moves to another place), at 100 °C": {"sites": 14, "mean": {"r²SCAN": -0.8, "HSE06": -0.4, "DD-PBE0": -0.4, "HISS": -0.4, "HSE06, relaxed": -0.5}, "standard_deviation": {"r²SCAN": 6.3, "HSE06": 6.3, "DD-PBE0": 6.3, "HISS": 6.4, "HSE06, relaxed": 6.3}}, "log10 of the rate per second of the lowest hop found at charge −1 (F moves to another place), at 250 °C": {"sites": 14, "mean": {"r²SCAN": 3.1, "HSE06": 3.4, "DD-PBE0": 3.4, "HISS": 3.4, "HSE06, relaxed": 3.4}, "standard_deviation": {"r²SCAN": 4.5, "HSE06": 4.5, "DD-PBE0": 4.5, "HISS": 4.6, "HSE06, relaxed": 4.6}}, "log10 of the rate per second of the lowest hop found at charge −1 (F moves to another place), at 400 °C": {"sites": 14, "mean": {"r²SCAN": 5.3, "HSE06": 5.5, "DD-PBE0": 5.5, "HISS": 5.5, "HSE06, relaxed": 5.5}, "standard_deviation": {"r²SCAN": 3.5, "HSE06": 3.6, "DD-PBE0": 3.6, "HISS": 3.7, "HSE06, relaxed": 3.6}}}